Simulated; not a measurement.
{"material": "Pbcn Mo₂C(111) on Pnma YCuS₂(100)", "family": "metals on semiconductors and insulators", "design": {"substrate": "YCuS2", "film": "Mo2C", "fit": 1}, "method": "One abrupt interface between two stoichiometric slabs in vacuum, at 0 K, with the film strained to the substrate. Indices are on the axes of each space group's standard setting. Each crystal was relaxed beforehand in r²SCAN+rVV10 in VASP. The learned potential PET-MAD ranked its faces and endings, and with D3 chose the arrangement, and but for magnetic metals and some other magnets set the film's thinning and inner displacements and each slab's far face, which DFT holds as they are. r²SCAN+rVV10 in our DFT code (PAW, 480 eV, dipole correction) relaxed up to 6 Å on each side of the interface, and the same atoms of each slab alone, for up to three pairs of endings. The values are those of the pair with the highest work of separation less the cost of its two cuts, which is the potential's less what the bare slabs gain in DFT. Band edges are those of the unstrained bulk crystals in HSE06, plus any spin–orbit shift from r²SCAN in VASP, lined up by the atoms' potentials in each slab's middle, and followed to the interface along any field there.", "check_against_measurements": {"summary": "The barriers were compared with published measurements on 249 pairs, whatever face was measured and with a pair's two barriers related by its measured gap, and were 0.45 eV off for electrons and 0.53 for holes (root mean square), with the largest misses on wide gaps. Their differences between two substrates under one metal beat predicting none, though for electrons only narrowly without the gaps of over 5 eV, but those between two metals on one substrate didn't: they were 0.44 eV off against 0.38, though 70% of those measured at 0.2 eV or more had the right sign. The works were compared with those of 62 pairs, mostly from liquid drops on ceramics or glass and then raised by 28% (the median by which the solid metals' calculated surface energies exceed their liquids' measured surface tensions), and were 0.76 J/m² too high on average, most of all on nitrides, SiC and diamond, and their differences were worse than predicting none (1.04 against 0.54 J/m²). The dipole is unchecked. Where two metals' barriers were calculated to differ by 0.65 eV or more, the measured difference was typically a third of that, so a ranking of metals is the calculation's, and may not hold in real contacts. The 25 electron barriers that were calculated at 0.6 eV or less, with 1.5 eV or more for holes, were 0.5 eV too low on average. About a fifth of the library was added after this comparison: most of its magnets, ordered alloys and semimetals, every crystal of over 24 atoms, and those with Pr, Nd or a noble gas. Eleven electron barriers with those metals, seven of them Cr's, were then 0.77 eV off, or 0.43 without Cr on BN, which was 2.2 eV too low. Three more were stopped unfinished.", "properties": {"electron barrier": {"bar": "missed, with an error in a change of substrate of 0.63 eV, against a bar of 0.40 and 1.31 for predicting no change", "least_change_taken_as_resolved": "0.65 eV"}, "hole barrier": {"bar": "missed, with an error in a change of substrate of 0.80 eV, against a bar of 0.40 and 1.71 for predicting no change", "least_change_taken_as_resolved": "0.8 eV"}}, "failed": {"a barrier's change between two metals on one substrate": "an error of 0.44 eV, against a bar of 0.40 and 0.38 for predicting no change", "work of separation": "an error in a change of 1.04 J/m², against a bar of 0.45 and 0.54 for predicting no change"}}, "known_limit": "Against measurements of liquid metals on crystals with a gap, this method's works of separation did worse than predicting no change. They are those of ideal, clean faces, and can be many times the measured ones, above all on diamond, SiC and nitrides.", "warnings": ["Nothing tests how far the two crystals would react in time, or whether this interface could be grown. Other faces, endings or oxygen contents can give very different values."], "substrate": {"formula": "YCuS2", "space_group": "Pnma", "lattice_lengths_A": [13.398, 3.93, 6.229], "face": "(100)", "cells_in_the_ending": 1, "outer_planes_before_relaxing": "S, Y at 0.9 Å, CuS at 2.2 Å", "on_the_relaxed_bare_face": "each element's outermost atom lies at a depth of 0.0 Å for S, 1.1 Å for Y and 2.1 Å for Cu", "hse06_gap_eV": 2.65, "r2scan_rvv10_gap_without_spin_orbit_coupling_eV": 1.89, "spin_orbit_coupling_included": true, "bare_ionisation_energy_eV": 6.23, "bare_electron_affinity_eV": 3.57}, "film": {"formula": "Mo2C", "space_group": "Pbcn", "lattice_lengths_A": [4.721, 6.046, 5.207], "face": "(111)", "cells_in_the_ending": 1, "outer_planes_before_relaxing": "Mo₂, Mo₂ at 0.9 Å, MoC₂ at 1.3 Å, MoC₂ at 2.0 Å", "on_the_relaxed_bare_face": "each element's outermost atom lies at a depth of 0.0 Å for Mo and 0.9 Å for C", "note": "The lattice lengths are the unstrained crystal's, and the bare levels the strained film's.", "bare_work_function_eV": 4.12}, "fit": "1 cell of Mo₂C(111) on 2 of YCuS₂(100), with [1-10] along [011], in 49.0 Å² and 96 atoms; the film is strained by +4.9% and −4.9% in the plane and +0.5% along its normal", "values": {"electron_barrier_eV": 0.79, "hole_barrier_eV": 1.86, "work_of_separation_J_per_m2": 1.86, "shortest_distance_across_A": 2.39, "interface_dipole_eV": -0.25}, "standard_errors": {"work_of_separation_J_per_m2": 0.1, "electron_barrier_eV": 0.06, "hole_barrier_eV": 0.06, "interface_dipole_eV": 0.12, "shortest_distance_across_A": 0.01}, "definitions": {"electron_barrier_eV": "The substrate's conduction edge less the Fermi level.", "hole_barrier_eV": "The Fermi level less the substrate's valence edge.", "work_of_separation_J_per_m2": "The energy to part the interface into two relaxed slabs, with the film still strained.", "shortest_distance_across_A": "The shortest distance between an atom of the substrate and one of the film.", "interface_dipole_eV": "How far joining raises the film's levels against the substrate's, from where a common vacuum level puts them.", "standard_errors": "Rough allowances for tied endings, a field in a slab, charge in r²SCAN's bands or a semimetal's gap on the k-mesh. They aren't statistical, and leave out the method's own error."}, "search": ["the learned potential PET-MAD, with D3's dispersion, relaxed 48 placings of 3 pairs of endings, and has a work of separation of 1.87 J/m² for this one", "YCuS₂ ends, before relaxing and in one cell of its face, in S, Y at 0.9 Å, CuS at 2.2 Å", "Mo₂C ends, before relaxing and in one cell of its face, in Mo₂, Mo₂ at 0.9 Å, MoC₂ at 1.3 Å, MoC₂ at 2.0 Å"], "other_endings": ["in the same DFT with Mo₂C ending in Mo, Mo₂ at 0.6 Å, MoC₂ at 1.1 Å, MoC₂ at 1.7 Å (the cut goes through a plane of Mo₂, and leaves it partly filled, with Mo), which ranks 0.18 J/m² behind: electron barrier 0.91 eV, hole barrier 1.74 eV, dipole −0.49 eV and work of separation 1.66 J/m², with a bare work function of 3.99 eV for Mo₂C and Mo–S nearest across (its joined cell's furthest atom, of Y, moved 1.18 Å)", "in the same DFT with Mo₂C ending in Mo₂, MoC₂ at 0.6 Å, MoC₂ at 1.2 Å, Mo₂ at 1.6 Å, which ranks 0.40 J/m² behind: electron barrier 0.81 eV, hole barrier 1.84 eV, dipole −0.22 eV and work of separation 1.47 J/m², with a bare work function of 4.17 eV for Mo₂C and Mo–S nearest across (its joined cell's furthest atom, of S, moved 0.53 Å)", "another pair of endings ties with the first, in this ranking or in the potential's alone, so its values could have come first"], "bonding": "shortest distance across 2.39 Å (Mo–S, the film's atom first); contacts within 1.17 times their covalent radii and 0.7 Å of both atoms' shortest: Mo–S 12.3 per nm² at 2.39–3.01 Å, C–Y 2.0 per nm² at 2.67 Å, Mo–Y 6.1 per nm² at 2.99–3.28 Å", "structure": {"cell_A": [[3.93, 6.229, 0.0], [-3.93, 6.229, 0.0], [0.0, 0.0, 44.8]], "symbols": "S Y Cu S S Cu Y S S Y Cu S S Cu Y S S Y Cu S S Cu Y S S Y Cu S S Cu Y S S Y Cu S S Cu Y S S Y Cu S S Cu Y S Mo Mo C C Mo Mo C C Mo Mo Mo Mo Mo Mo C C Mo Mo C C Mo Mo Mo Mo Mo Mo C C Mo Mo C C Mo Mo Mo Mo Mo Mo C C Mo Mo C C Mo Mo Mo Mo", "substrate_atoms": 48, "positions_from_the_learned_potential_A": [[2.95, 4.71, 6.94], [-2.94, 6.04, 7.99], [-0.97, 10.09, 9.04], [-0.98, 7.74, 9.15], [0.98, 4.64, 10.26], [0.98, 2.31, 10.27], [2.95, 6.21, 11.48], [-2.95, 7.72, 12.41], [-0.98, 10.84, 13.64], [0.98, 3.09, 14.58], [2.95, 5.46, 15.76], [-0.98, 7.8, 15.86], [0.98, 4.66, 16.89], [-2.95, 7.0, 16.99], [-0.98, 9.37, 18.17], [0.98, 1.62, 19.11], [2.95, 4.74, 20.34], [-2.94, 6.27, 21.23], [-1.22, 10.06, 22.39], [-1.02, 7.76, 22.59], [0.97, 4.63, 23.81], [0.89, 2.28, 23.59], [3.0, 6.23, 24.68], [0.77, 1.69, 25.9], [-0.98, 4.71, 6.94], [0.99, 6.04, 7.99], [-0.97, 3.86, 9.04], [2.95, 7.74, 9.15], [0.98, 10.87, 10.26], [0.98, 8.54, 10.27], [-0.98, 6.21, 11.48], [0.98, 7.72, 12.41], [-0.98, 4.61, 13.64], [0.98, 9.32, 14.58], [-0.98, 5.46, 15.76], [-0.98, 1.57, 15.86], [0.98, 10.89, 16.89], [0.98, 7.0, 16.99], [-0.98, 3.14, 18.17], [0.98, 7.85, 19.11], [-0.98, 4.74, 20.34], [0.97, 6.27, 21.25], [-0.9, 3.99, 22.48], [-0.98, 1.59, 22.39], [-2.83, 4.83, 23.57], [0.97, 8.79, 23.14], [-1.05, 6.4, 25.14], [1.04, 8.22, 25.35], [1.18, 3.59, 37.86], [-3.17, 6.81, 37.67], [1.69, 5.53, 37.67], [-0.47, 2.35, 37.83], [-1.63, 4.11, 37.29], [1.9, 7.47, 37.03], [-1.3, 6.19, 37.12], [0.63, 9.21, 37.01], [-0.51, 11.02, 36.66], [-1.01, 8.15, 36.47], [0.35, 5.44, 35.96], [0.16, 2.53, 35.68], [-2.38, 6.05, 35.15], [1.18, 9.39, 34.86], [-2.03, 8.05, 34.66], [-0.09, 11.12, 34.65], [2.57, 6.67, 34.5], [2.21, 3.81, 34.04], [-1.0, 2.42, 33.91], [0.95, 5.56, 33.92], [-0.29, 7.32, 33.69], [-0.67, 4.42, 33.4], [0.72, 1.67, 32.9], [0.45, 11.32, 32.64], [1.86, 8.56, 32.13], [1.46, 5.67, 31.87], [-1.77, 4.33, 31.61], [0.2, 7.42, 31.66], [-1.05, 9.18, 31.46], [-1.42, 6.32, 31.05], [-0.7, 11.17, 30.92], [-2.67, 8.1, 30.85], [-0.03, 3.62, 30.6], [-0.37, 0.71, 30.42], [1.0, 10.4, 29.84], [0.7, 7.63, 29.65], [2.17, 4.84, 29.12], [-2.15, 8.16, 28.82], [2.49, 6.89, 28.66], [0.55, 3.69, 28.46], [-0.78, 5.45, 28.46], [-1.19, 2.71, 28.18], [-0.53, 7.4, 27.82], [-2.39, 4.43, 27.67], [-3.64, 6.1, 27.69], [-0.03, 9.34, 27.28], [1.27, 6.66, 27.14], [1.52, 4.0, 26.63]], "relaxed_positions_A": [[2.95, 4.71, 6.94], [-2.94, 6.04, 7.99], [-0.97, 10.09, 9.04], [-0.98, 7.74, 9.15], [0.98, 4.64, 10.26], [0.98, 2.31, 10.27], [2.95, 6.21, 11.48], [-2.95, 7.72, 12.41], [-0.98, 10.84, 13.64], [0.98, 3.09, 14.58], [2.95, 5.46, 15.76], [-0.98, 7.8, 15.86], [0.98, 4.66, 16.89], [-2.95, 7.0, 16.99], [-0.98, 9.37, 18.17], [0.98, 1.62, 19.11], [2.95, 4.74, 20.34], [-2.94, 6.26, 21.27], [-1.28, 10.03, 22.35], [-1.04, 7.77, 22.65], [0.95, 4.66, 23.77], [0.88, 2.32, 23.63], [2.99, 6.21, 24.67], [0.58, 1.77, 25.94], [-0.98, 4.71, 6.94], [0.99, 6.04, 7.99], [-0.97, 3.86, 9.04], [2.95, 7.74, 9.15], [0.98, 10.87, 10.26], [0.98, 8.54, 10.27], [-0.98, 6.21, 11.48], [0.98, 7.72, 12.41], [-0.98, 4.61, 13.64], [0.98, 9.32, 14.58], [-0.98, 5.46, 15.76], [-0.98, 1.57, 15.86], [0.98, 10.89, 16.89], [0.98, 7.0, 16.99], [-0.98, 3.14, 18.17], [0.98, 7.85, 19.11], [-0.98, 4.74, 20.34], [0.97, 6.26, 21.31], [-0.9, 3.97, 22.47], [-0.99, 1.6, 22.39], [-2.78, 4.87, 23.61], [0.95, 8.84, 23.14], [-1.13, 6.54, 25.3], [1.05, 8.21, 25.35], [1.18, 3.51, 37.87], [-3.18, 6.73, 37.68], [1.68, 5.46, 37.68], [-0.48, 2.27, 37.84], [-1.64, 4.03, 37.3], [1.89, 7.4, 37.04], [-1.3, 6.12, 37.12], [0.63, 9.14, 37.02], [-0.52, 10.94, 36.67], [-1.02, 8.08, 36.48], [0.35, 5.37, 35.97], [0.15, 2.46, 35.69], [-2.38, 5.98, 35.16], [1.18, 9.32, 34.87], [-2.04, 7.98, 34.67], [-0.1, 11.05, 34.66], [2.56, 6.59, 34.5], [2.2, 3.73, 34.05], [-1.0, 2.35, 33.92], [0.94, 5.49, 33.93], [-0.29, 7.25, 33.7], [-0.67, 4.35, 33.41], [0.71, 1.6, 32.91], [0.44, 11.25, 32.65], [1.86, 8.49, 32.11], [1.46, 5.6, 31.86], [-1.76, 4.28, 31.61], [0.2, 7.36, 31.66], [-1.03, 9.13, 31.5], [-1.41, 6.26, 31.05], [-0.68, 11.13, 30.9], [-2.65, 8.07, 30.86], [-0.01, 3.58, 30.61], [-0.35, 0.67, 30.42], [1.02, 10.32, 29.82], [0.75, 7.59, 29.64], [2.21, 4.81, 29.09], [-2.08, 8.12, 28.84], [2.52, 6.86, 28.66], [0.62, 3.65, 28.47], [-0.7, 5.39, 28.52], [-1.1, 2.65, 28.14], [-0.52, 7.33, 27.77], [-2.32, 4.42, 27.65], [-3.58, 6.1, 27.69], [-0.01, 9.3, 27.3], [1.32, 6.63, 27.12], [1.58, 3.95, 26.63]], "largest_force_eV_per_A": 0.029}, "run_times": ["structure search with the learned potential PET-MAD and D3 (96 atoms): 206 s on 16 vCPUs (AMD EPYC).", "r²SCAN+rVV10 potentials and edges of a bulk crystal in our DFT code (16 atoms): 5 s on 16 vCPUs (AMD EPYC).", "HSE06 band edges of a bulk crystal in our DFT code (16 atoms): 10 s on 16 vCPUs (AMD EPYC).", "r²SCAN+rVV10 relaxation of a slab in our DFT code, 7 runs (48 to 96 atoms): 75 to 1,148 s each on 16 vCPUs (AMD EPYC, Intel Xeon).", "r²SCAN+rVV10 single point of a slab in our DFT code, 7 runs (48 to 96 atoms): 53 to 761 s each on 16 vCPUs (Intel Xeon)."]}